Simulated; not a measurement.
{"property": "segregation of a dopant, solute or vacancy to a planar fault", "host": "Ru", "host_structure": "hcp", "fault": "coherent twin boundary on (1 0 -1 2)", "guest": "interstitial H", "series": ["Interstitials at the coherent twin boundary on (1 0 -1 2) in hcp Ru"], "definition": "A segregation energy is that of the cell with the guest at a site, less that with it at the reference, 6.3 Å from the fault's middle. A negative one means that the fault binds the guest. The crystal is mirrored across the boundary.", "method": "r²SCAN, with plane waves and PAW, in a fixed periodic cell of 264 sites, in which the faults lie 17 Å apart and the guest 10.3 Å from its images. The learned potential PET-MAD, which knows no charge, relaxed 32 starts, in the empty spheres near the fault and far from it. r²SCAN relaxed every atom from 6 starts, among them the potential's lowest forms, keeping each start's symmetry. The plane waves faded out smoothly about a cutoff of 510 eV, with Gaussian smearing of 0.2 eV, and energies are taken to zero width. It was relaxed on 3×3×1 k-points, and its energy is on 6×6×2. The DFT code's search for lower electronic states ran on each final structure, on the coarser mesh, and included magnetic ones. PBEsol and RPBE repeated the main sites as single points on r²SCAN's structures, at 480 and 480 eV. The structures were scaled by 0.996 for PBEsol and 1.011 for RPBE, which brings the pure host to that functional's own volume. There is no spin–orbit coupling, and no vibration or temperature. Neighbours are listed out to 3.22 Å, or to 1.22 times the nearest one's distance if that is more.", "known_errors": "These segregation energies haven't been checked against measurements. Wider or longer cells, or denser k-meshes, moved the energies of ten substitutional solutes in nonmagnetic elemental metals by 0.005 eV (5%) on average, and at most by 0.02. Larger cells weren't tried in compounds. A search with three times the starts and no symmetry changed one of 13 cases drawn at random, none of them an interstitial, by over 0.01 eV. That was Ni in TiN, by 0.06, which can leave its site in several directions. A metal's expansion is an estimate, corrected by the finer mesh's stress and a guessed stiffness, and can differ by 0.05 Å from its relaxed structure's.", "segregation_energy_on_the_lowest_site_found_in_the_fault's_own_layers_eV": {"r2SCAN": -0.11, "PBEsol": -0.122, "RPBE": -0.099}, "agreement": "The methods agree on the sign. They span 0.023, or 21% of their mean size.", "sites": [{"height_ang": 0.0, "segregation_energy_eV": {"r2SCAN": -0.076}, "r2SCAN": {"neighbours_ang": "2 Ru at 1.850, 2 Ru at 1.991, 2 Ru at 2.048", "bader_charge_e": -0.24, "segregation_on_the_coarser_mesh_eV": -0.071}}, {"height_ang": -1.27, "segregation_energy_eV": {"r2SCAN": -0.11, "PBEsol": -0.122, "RPBE": -0.099}, "r2SCAN": {"neighbours_ang": "3 Ru at 1.912, 1 Ru at 1.918, 2 Ru at 2.175, 1 Ru at 3.206", "bader_charge_e": -0.23, "segregation_on_the_coarser_mesh_eV": -0.099}}, {"height_ang": 1.45, "segregation_energy_eV": {"r2SCAN": 0.095}, "r2SCAN": {"neighbours_ang": "1 Ru at 1.774, 1 Ru at 1.814, 2 Ru at 1.850, 1 Ru at 2.431, 2 Ru at 2.894, 2 Ru at 3.146, 2 Ru at 3.218", "bader_charge_e": -0.26, "segregation_on_the_coarser_mesh_eV": 0.101}}, {"height_ang": -4.75, "segregation_energy_eV": {"r2SCAN": 0.007}, "r2SCAN": {"neighbours_ang": "1 Ru at 1.914, 2 Ru at 1.920, 3 Ru at 1.946", "bader_charge_e": -0.23, "segregation_on_the_coarser_mesh_eV": 0.012}}, {"height_ang": -6.34, "role": "the reference", "stands_at_eV": 0.0, "r2SCAN": {"neighbours_ang": "1 Ru at 1.926, 5 Ru at 1.935", "bader_charge_e": -0.23}}, {"height_ang": 6.43, "segregation_energy_eV": {"r2SCAN": 0.459}, "r2SCAN": {"neighbours_ang": "1 Ru at 1.734, 3 Ru at 1.740, 1 Ru at 2.598, 2 Ru at 3.153, 3 Ru at 3.171, 2 Ru at 3.180, 2 Ru at 3.200", "bader_charge_e": -0.28, "segregation_on_the_coarser_mesh_eV": 0.459}}], "relaxation_volume_at_the_reference_from_the_cell's_pressure_r2SCAN_ang3": 2.1, "clean_fault_r2SCAN": {"energy_mJ_per_m2": 981, "expansion_along_the_normal_ang": 0.09, "volume_for_each_site_ang3": 13.57}, "perfect_crystal_r2SCAN": {"space_group": "P6_3/mmc (194)", "unstrained_cell_to_which_the_indices_refer": {"a_ang": 2.704, "b_ang": 2.704, "c_ang": 4.263, "alpha": 90.0, "beta": 90.0, "gamma": 120.0}, "bulk_modulus_at_fixed_shape_and_sites_GPa": 338}, "structures_r2SCAN": {"about": "The atoms are those nearest the guest, in Å from it, with z along the fault's normal.", "cell_ang": [[8.113, -6.333, 0.0], [8.113, 6.333, 0.0], [0.0, 0.0, 34.85]], "at_a_height_of_-1.27_ang": ["H 0.000 0.000 0.000", "Ru -1.380 0.039 1.321", "Ru 1.380 0.039 1.321", "Ru 0.000 1.785 -0.692", "Ru 0.000 -1.917 -0.053", "Ru -1.365 -0.255 -1.673", "Ru 1.365 -0.255 -1.673", "Ru 0.000 -1.882 2.595", "Ru -1.359 2.631 1.276", "Ru 1.359 2.631 1.276", "Ru -2.711 -1.866 -0.040", "Ru 2.711 -1.866 -0.040", "Ru -2.709 1.750 -0.683", "Ru 2.709 1.750 -0.683", "Ru 0.000 1.510 -3.272", "Ru 0.000 1.744 3.224", "Ru -1.356 -2.836 -2.185", "Ru 1.356 -2.836 -2.185", "Ru 0.000 -1.082 -3.766", "Ru -1.357 -3.723 1.273", "Ru 1.357 -3.723 1.273", "Ru -2.709 -1.870 2.584", "Ru 2.709 -1.870 2.584", "Ru 4.059 0.027 1.270", "Ru -4.059 0.027 1.270", "Ru -1.352 3.501 -2.186", "Ru 1.352 3.501 -2.186", "Ru 4.054 -0.253 -1.652", "Ru -4.054 -0.253 -1.652", "Ru -1.352 -0.257 4.190"], "at_the_reference": ["H 0.000 0.000 0.000", "Ru 0.000 -1.908 0.262", "Ru -1.380 0.153 1.346", "Ru 1.380 0.153 1.346", "Ru -1.380 -0.139 -1.349", "Ru 0.000 1.913 -0.290", "Ru 1.380 -0.139 -1.349", "Ru 2.713 -1.875 0.258", "Ru -2.713 -1.875 0.258", "Ru 2.713 1.879 -0.284", "Ru -2.713 1.879 -0.284", "Ru 0.000 -1.609 2.901", "Ru 0.000 1.598 -2.918", "Ru -1.356 2.745 1.813", "Ru 1.356 2.745 1.813", "Ru -1.357 -2.727 -1.844", "Ru 1.357 -2.727 -1.844", "Ru 0.000 0.977 3.435", "Ru 0.000 -0.991 -3.435", "Ru -1.352 -3.596 1.812", "Ru 1.352 -3.596 1.812", "Ru 4.056 0.150 1.319", "Ru -4.056 0.150 1.319", "Ru 4.057 -0.136 -1.323", "Ru -4.057 -0.136 -1.323", "Ru 2.705 -1.604 2.891", "Ru -2.705 -1.604 2.891", "Ru -1.352 3.614 -1.841", "Ru 1.352 3.614 -1.841", "Ru 2.705 1.592 -2.909"]}, "run_times": ["r²SCAN relaxation of the perfect crystal, in the DFT code (2 atoms): 19 s on 8 vCPUs (AMD EPYC).", "a search of a boundary's structures on the learned potential PET-MAD (44 atoms): 78 s on 16 vCPUs (AMD EPYC).", "r²SCAN relaxation of a fault, with single points of it and of the perfect crystal, in the DFT code (44 atoms): 1,285 s on 16 vCPUs (AMD EPYC).", "a search of a guest's sites and forms on the learned potential PET-MAD (264 atoms): 138 s on 16 vCPUs (AMD EPYC).", "r²SCAN runs of the wide cell without a guest, in the DFT code, 2 runs (264 atoms): 294 to 813 s each on 16 vCPUs (AMD EPYC).", "r²SCAN relaxation and single point of a guest at one site, in the DFT code, 6 runs (265 atoms): 189 to 226 s each on one H200.", "PBEsol search for the perfect crystal's volume, in the DFT code (2 atoms): 7 s on 8 vCPUs (AMD EPYC).", "PBEsol single points on r²SCAN's structures, in the DFT code, 2 runs (265 atoms): 2,507 to 3,254 s each on 32 vCPUs (AMD EPYC, Intel Xeon).", "RPBE search for the perfect crystal's volume, in the DFT code (2 atoms): 9 s on 8 vCPUs (AMD EPYC).", "RPBE single points on r²SCAN's structures, in the DFT code, 2 runs (265 atoms): 99 s each on one H200."]}